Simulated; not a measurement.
{"series": "Wet etching by OH⁻, with 3 further water molecules: Si(OSiH₃)₂R–OSiH₃", "what_changes": "the group R on the centre", "about": "These values are gathered from the members' own records, and the series may have further members that aren't given here. A pair of members is compared in the methods that have both. The methods disagree on it if two put it in opposite orders, each by more than any stated margin, and it's otherwise too close to tell if one is within that margin. Signs are counted likewise. A percentage is null where the mean size is within the margin. Agreement between methods doesn't show that they're right.", "quantities": [{"quantity": "the free-energy barrier at 25 °C, in kJ/mol, as the largest rise from the separate reactants, their complex or an intermediate", "methods_and_checks": ["Each cluster is a free molecule, whose name gives the bond that breaks after a dash, or as atoms 1 and 2 of its SMILES, and one step's rate isn't a film's etch rate. The functionals' values are def2-TZVPD single points by PySCF 2.15.1, in SMD water unless another continuum is named, on B3LYP-D4's structures, which a learned potential proposed, and with B3LYP-D4's vibrations. Any CCSD(T) is Psi4 1.11's DLPNO, with MP2's correction to the basis limit and ωB97M-V's solvation. The separate reactants are the cluster alone, and the etchant with its waters, each at 1 mol/L but for water, which is pure. Every method's barrier is along the path whose top is the lowest found by ωB97M-V, though it may start from a minimum beside that path, and every method's highest free energy is on that same path, which needn't be the lowest by the other methods. These calculations missed their check against measurements. ωB97M-V's barriers are 13 kJ/mol (17%) off on average for molecules in water, and order 49 of 53 clearly different pairs rightly, but its differences are about as far off as the measured ones are large. Against films' etch rates it's 27 kJ/mol (30%) off for Si, Ge and their compounds, and 44 (54%) too low for metals' oxides. It orders only 24 of 35 clear pairs of films rightly, and wrongly makes nitride faster than silica in dilute HF, and Ge slower than Si in H₂O₂.", "Water's own path also runs in such a bath, so a barrier above water's doesn't mean that this etchant slows the step."]}, {"quantity": "the path's highest free energy above the separate reactants at 25 °C, in kJ/mol", "methods_and_checks": ["Each cluster is a free molecule, whose name gives the bond that breaks after a dash, or as atoms 1 and 2 of its SMILES, and one step's rate isn't a film's etch rate. The functionals' values are def2-TZVPD single points by PySCF 2.15.1, in SMD water unless another continuum is named, on B3LYP-D4's structures, which a learned potential proposed, and with B3LYP-D4's vibrations. Any CCSD(T) is Psi4 1.11's DLPNO, with MP2's correction to the basis limit and ωB97M-V's solvation. The separate reactants are the cluster alone, and the etchant with its waters, each at 1 mol/L but for water, which is pure. Every method's barrier is along the path whose top is the lowest found by ωB97M-V, though it may start from a minimum beside that path, and every method's highest free energy is on that same path, which needn't be the lowest by the other methods. These calculations missed their check against measurements. ωB97M-V's barriers are 13 kJ/mol (17%) off on average for molecules in water, and order 49 of 53 clearly different pairs rightly, but its differences are about as far off as the measured ones are large. Against films' etch rates it's 27 kJ/mol (30%) off for Si, Ge and their compounds, and 44 (54%) too low for metals' oxides. It orders only 24 of 35 clear pairs of films rightly, and wrongly makes nitride faster than silica in dilute HF, and Ge slower than Si in H₂O₂.", "Water's own path also runs in such a bath, so a barrier above water's doesn't mean that this etchant slows the step."], "members": [{"member": "Si(OSiH₃)₂(OH)–OSiH₃", "PBE0-D3(BJ)": 51.6, "r²SCAN-D4": 41.7, "LC-ωPBE-D3(BJ)": 54.1, "CCSD(T)": 57.3, "ωB97M-V in C-PCM": 40.8}, {"member": "Si(OSiH₃)₂(O⁻)–OSiH₃", "ωB97M-V": 77.3, "PBE0-D3(BJ)": 81.1, "r²SCAN-D4": 70.9, "LC-ωPBE-D3(BJ)": 81.6, "ωB97M-V in C-PCM": 76.4}, {"member": "Si(OSiH₃)₂F–OSiH₃", "ωB97M-V": 36.8, "PBE0-D3(BJ)": 44.5, "r²SCAN-D4": 35.1, "LC-ωPBE-D3(BJ)": 44.7, "CCSD(T)": 47.1, "ωB97M-V in C-PCM": 36.8}, {"member": "Si(OSiH₃)₂Cl–OSiH₃", "ωB97M-V": 59.6, "PBE0-D3(BJ)": 66.0, "r²SCAN-D4": 58.3, "LC-ωPBE-D3(BJ)": 65.4, "ωB97M-V in C-PCM": 59.7}, {"member": "SiH(OSiH₃)₂–OSiH₃", "ωB97M-V": 38.7, "PBE0-D3(BJ)": 44.3, "r²SCAN-D4": 36.7, "LC-ωPBE-D3(BJ)": 46.0, "ωB97M-V in C-PCM": 39.7}, {"member": "Si(OSiH₃)₂(CH₃)–OSiH₃", "ωB97M-V": 55.7, "PBE0-D3(BJ)": 65.1, "r²SCAN-D4": 55.1, "LC-ωPBE-D3(BJ)": 65.9, "CCSD(T)": 64.3, "ωB97M-V in C-PCM": 54.4}, {"member": "Si(OSiH₃)₂(NH₂)–OSiH₃", "ωB97M-V": 44.8, "PBE0-D3(BJ)": 51.7, "r²SCAN-D4": 42.1, "LC-ωPBE-D3(BJ)": 53.9, "ωB97M-V in C-PCM": 45.5}, {"member": "Si(OSiH₃)₂(OCH₃)–OSiH₃", "ωB97M-V": 52.6, "PBE0-D3(BJ)": 61.8, "r²SCAN-D4": 50.9, "LC-ωPBE-D3(BJ)": 62.5, "ωB97M-V in C-PCM": 51.2}, {"member": "Si(OPO(OH)₂)(OSiH₃)₂–OSiH₃", "ωB97M-V": -36.6, "PBE0-D3(BJ)": -37.2, "r²SCAN-D4": -45.6, "LC-ωPBE-D3(BJ)": -33.1, "ωB97M-V in C-PCM": -43.0}, {"member": "Si(OSiH₃)₂(SiH₃)–OSiH₃", "ωB97M-V": 41.4, "PBE0-D3(BJ)": 49.9, "r²SCAN-D4": 39.9, "LC-ωPBE-D3(BJ)": 51.0, "ωB97M-V in C-PCM": 46.8}]}]}